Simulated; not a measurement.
{"formula": "MgZn2Rh3O8", "space_group": "R-3m", "property": "plasma frequency and Fermi velocity", "method": {"name": "r²SCAN", "program": "The DFT code and BoltzTraP2 26.3.1", "known_error": "In our tests on 28 metals, its plasma frequencies missed the measured ones by 13% in the median and were mostly too high, most of all in the magnets Fe and FeSn, at 1.7 and 2.6 times the measured."}, "notes": ["BoltzTraP2 interpolated the bands from 512 irreducible k-points. The sums over the Fermi surface are at 300 K, without spin–orbit coupling. The plasma frequency is Drude's, unscreened. All electrons are taken to have one mean free path λ, which isn't calculated. Correlations that make electrons heavier are left out.", "These are the figures of the magnetic order that is given, and can change much with that order.", "The remaining notes are on the crystal's structure and ground state.", "Without a U, r²SCAN can turn an insulating oxide or halide with moments into a metal.", "r²SCAN can give a metal moments that are too large, or that the real one lacks, and can choose the wrong order."], "caution": "Some of these results are doubtful; see the notes after them.", "structure": {"cell": {"a": 6.06, "c": 14.317}, "sites": [["Mg", "3a", 0, 0, 0], ["Zn", "6c", 0, 0, 0.3827], ["Rh", "9d", 0.5, 0, 0.5], ["O", "6c", 0, 0, 0.2412], ["O", "18h", 0.1544, 0.8456, 0.0889]], "relaxed_in": "r²SCAN", "starting_structure": "a guess, made by putting other elements into another crystal's structure, and relaxing or resizing it with learned potentials"}, "values": {"plasma_frequency_eV": 0.61, "rms_fermi_velocity_1e5_m_per_s": 1.18, "resistivity_times_mean_free_path_1e-16_ohm_m2": 166, "lowest_plasma_frequency_eV": 0.1, "highest_plasma_frequency_eV": 0.75, "resistivity_times_mean_free_path_along_best_axis_1e-16_ohm_m2": 112, "resistivity_times_mean_free_path_along_worst_axis_1e-16_ohm_m2": null}, "ground_state": {"method": "r²SCAN", "program": "dft", "energy_above_hull_meV_per_atom": 0, "magnetic_order": "antiferromagnetic", "kind_of_order_is_decided_in_this_method": false}, "notes_on_the_results": {"notes": ["The plasma frequency is 0.75 eV in the ab plane and 0.10 along c, with a root mean square of 0.61. On their own k-mesh, these sums have 0.11 states per eV and atom at the Fermi level.", "The resistivity times λ is 112 × 10⁻¹⁶ Ω m² in the ab plane and 6000 along c, with a harmonic mean of 166. A product of over 999 isn't given as a value, since it is only rough, and the k-mesh's noise can make it far too low.", "A plasma frequency under 0.2 eV may be mostly the k-mesh's noise.", "The remaining notes are on the crystal's structure and ground state.", "The magnetic order is undecided, since the lowest states are too close to rank with confidence.", "The ground state's Fermi level lies about 0.2 eV below a gap of about 1.3 eV, with 2 holes between them for every 28 atoms."]}, "run_times": {"this_property": ["r²SCAN single point with band energies, 8 runs (28 atoms, 338 k-points, spin-polarised): from 29 s (bands at 35 k-points) to 1.7 min (bands at 320 k-points) on 16 vCPUs (AMD EPYC), summing to 9.1 min.", "BoltzTraP2, band interpolation and Boltzmann transport, 4 runs (28 atoms, 16 bands): from 5 s (35 irreducible k-points) to 7 s (512 irreducible k-points) on 4 vCPUs (AMD EPYC), summing to 22 s.", "Together these used 2.5 vCPU-hours."]}}